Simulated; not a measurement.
{"film": "amorphous In–Ga–Zn oxide (In:Ga:Zn = 3:2:1)", "defect": "a doubly ionised oxygen vacancy", "series": "Oxygen vacancies in whole cells of amorphous In–Ga–Zn oxides, from film to film", "method": "Plane-wave PAW DFT in our DFT code, at the one k-point (¼, ¼, ¼) and at the film's own fixed lattice. r²SCAN found the structures, with the middle of a smooth cutoff at 330 eV in the searches and then at 540 eV. HSE06, DD-PBE0 and HISS are single points at those structures, at 510 eV. DD-PBE0 has 1/ε∞ = 0.267 of exact exchange, by the film's calculated ε∞, and HISS is a double range-separated hybrid. An even number of electrons was relaxed without spin, and then tested for a lower magnetic state in r²SCAN, but not in the hybrids. \"HSE06, relaxed\" has each structure converged again in HSE06. The search alone was at the k-point (½, ½, ½). A site is named by the metals about its O in the perfect film. A vacancy's site is the O's place that is left over when all O are matched to those by the least movement. The vacancy was relaxed at every O, and again with each near O halfway into it. Further starts came from a learned potential, which relaxed nine hard shakes at every O, and annealed the 16 lowest sites for 16 ps at up to 900 K. The neutral vacancy was relaxed at every O and about the lowest ionised forms, with metals drawn together, but had no anneal of its own, which may raise the level. A neutral form counts only if it keeps its electrons, though one that gives them to the conduction band may lie lower. A minimum or a hop wasn't kept if its atoms that move over 0.5 Å (16 or more, for a neutral form) form a chain across the cell, and so join their own images. A glass can relax for good when it's disturbed. So at low or limiting minima the defect was undone and the film relaxed, and any gain of over 0.05 eV was added back there, and at each minimum that is nearer to that film than to the first. That test can miss a gain, so a low site may still owe some of its depth to one. It can also find a gain that a form hadn't taken, which puts that form too high. A vacancy's O was put back in its own place and in other holes, 24 of them for the lowest sites. Hops between those minima were then tried in rounds, the likeliest to carry the flow first, by nudged elastic bands, and each saddle was converged and relaxed down both sides. It gets the lesser of their gains, and lies no lower than either. A converged elastic band also joins its own ends, at its top, and a low one that failed to was run longer, with twice the images. A band can step over a narrow saddle or a gain, or pass through a minimum or a hop that spans the cell, and so may join its ends too low. A minimum's chain across the cell was counted from the first film. But once the search had ended, up to two refused minima of charge +2 were tested further, if they lay over 0.05 eV under the lowest and had no chain as counted from a film that had relaxed for good. Each was kept if it stayed that low after more tests for a gain, and also after allowing for its change against plain vacancies in a cell four times as large. A gain that those tests found was also added back at any kept minimum that is nearer to its film than to every earlier one. The long-range barrier is the top of the lowest way that was found from a site to its own periodic image, over the cell's lowest site, without the zero-point energy. The diffusivity D is that of one defect in equilibrium on the whole periodic network, as the mean of three axes. The search aims at the lowest way in any direction, so D is often that of one channel, which repeats from cell to cell. Rates are from harmonic transition-state theory with quantum modes and no thermal expansion, times Skodje and Truhlar's tunnelling factor for a parabolic barrier. A prefactor is one saddle's rate divided by exp(−barrier/kT), so it includes the zero-point energy, which the barrier leaves out. Every method's rate has r²SCAN's prefactor, in which any other mode within 15 cm⁻¹ of zero counts as 15. The modes are the whole cell's, at the search's settings. A site's share of the time includes its vibrations' free energy, and a rate from the lowest site counts only for that site's share. Only the sites and saddles that matter most were converged at 540 eV, and have their own hybrids and modes. The rest keep the search's energies, moved as those moved on average, though a hybrid can reorder them by a few tenths of an eV. A linear fit of ours, of the hybrids' energies to interatomic distances, then picked any further minima of charge +2 that a hybrid might put under the lowest, and up to three of those were converged too. One was passed over if it lay in another relaxed film, or if its own or a neighbour's undoing showed a gain in r²SCAN, or by that fit one of over half its depth in a hybrid. No value is the fit's. It also picked saddles to converge, where their assumed heights made a hybrid's way across seem too low or too high. A step's free energy is never taken as lower than that of either end. Where unconverged minima more than halved D in that way, the weightiest were converged too. A missed hop would make D too low, and a missed deeper site too high. A real film also has rarer and deeper sites than one cell, and other defects that trap, so fewer defects should move more slowly there. A formation energy has the Fermi level at the same method's conduction edge, with the atoms at rest, counts O from ½O₂ and H from ½H₂, and has Kumagai and Oba's correction for a charge's images, as the mean over the cell's converged structures at that charge. The level is the Fermi level at which the lowest forms that were found at the two charges tie, wherever they lie in the cell. It's counted from that edge, so one in the gap is negative. D is the vacancy's, as the net flow of O that it carries, and not a tracer's. D at the edge is for the Fermi level at the conduction edge, if the ionised vacancy freely becomes the cell's lowest neutral one, which is assumed not to move. That one's hops would raise it, and a lower neutral form would lower it. It leaves out the charge +1, and the change in vibrations between those two. In, Ga and Zn count as bonded to O within 2.65, 2.35 and 2.5 Å, and to H within 2.45, 2.2 and 2.25. A bond to O is broken or made if it passes that by 0.15 Å on both sides.", "film's_making": "The film is modelled by 8 cubic, periodic and stoichiometric cells of 174 atoms, with no surface and no hydrogen of their own. A learned potential cooled each from a melt, at 10 K/ps from 1,900 to 700 K, at no pressure. r²SCAN relaxed the cells to zero pressure, though a cube keeps a shear stress of about 1 GPa, and aged them: it put a vacancy (neutral, and +2) or a proton at each O, or a hydride beside each metal atom, relaxed, undid that and relaxed again, and kept any form that was over 0.04 eV lower with no O–O or metal–metal bond. A wider search can still find lower ones. A sputtered or ALD film isn't made so, and its structure may differ.", "known_errors": "An ionised vacancy's change fills much of so small a cell, so one cell's figures are rough. In six cells of different compositions, r²SCAN's search went on with more starts at every O, about 65% more hops and a longer anneal at 1,000 K. That found a lower way across in three, by 0.10 to 0.32 eV, and moved the barrier by 0.13 eV (root mean square; 9%) and D at 300 °C by 0.9 of a decade. In 12 cells the lowest site and the two weightiest saddles were converged again in a cell eight times as large, in r²SCAN at the lower cutoff and with no new search. The heights of 19 saddles moved by 0.27 eV (root mean square; 19% of the mean barrier), and by up to 0.8, while 5 didn't converge. None of those cells was of lowered density. A minimum that is nearer to several relaxed films than to the first takes the greatest of their gains, which may be too much. At the search's own sites every method takes r²SCAN's gain, which the lowest has in about a third of the cells. Some of a site's depth in a hybrid may be a gain of the film's that r²SCAN lacks. The remaining tests were of single hops in such films. At the full cutoff and with opposite finite differences, 12 hops' r²SCAN prefactors moved by 0.08 of a decade (root mean square; 20%), but the harmonic approximation itself wasn't tested. At the same structures, 31 r²SCAN barriers differed in VASP by 0.05 eV (root mean square; 6%). Against the RPA at the same structures, 36 barriers of defects with H were on average 12% lower in r²SCAN, and 7 to 8% in HSE06 and DD-PBE0, while HISS's scattered by 12%. For 24 of bare vacancies, the root mean square difference was 5% in HSE06 and DD-PBE0, 10% in r²SCAN and 14% in HISS.", "lab_check": "We found no measured barrier or rate that is known to be this defect's, so these values are unchecked. Models of films' anneals and transistors' drift that were built on like calculations have missed their tests against measurements.", "cell": {"name": "cell 8", "atoms": "In36 Ga24 Zn12 O102", "side_Å": 13.08, "film's_density_g/cm³": 6.15, "defects_per_cm³": "4e+20"}, "search": "755 relaxations and 630 tried hops gave 490 minima and 346 saddles that were kept. Of those, 8 sites and 11 tops were converged at 540 eV and kept, which in r²SCAN at 300 °C have 90% of the defect's time and 74% of the resistance. The main ones are given.", "lowest_sites": [{"site": "O 84 (In2GaZn)", "film's_change": {"furthest_move": "Ga by 1.34 Å", "move_over_0.5_Å": "1 Ga, 1 In and 2 O", "bonds_broken": "2 In–O", "bonds_made": "2 In–O and 2 Ga–O"}, "over_the_lowest_eV": {"r²SCAN": 0.0, "HSE06": 0.06, "DD-PBE0": 0.09, "HISS": 0.4, "HSE06, relaxed": 0.06}, "share_of_the_defect's_time_in_r²SCAN": {"100 °C": "5%", "400 °C": "3%"}}, {"site": "O 162 (In2Ga)", "film's_change": {"furthest_move": "Ga by 1.26 Å", "move_over_0.5_Å": "1 Ga, 3 O and 1 In", "bonds_broken": "1 In–O and 1 Ga–O", "bonds_made": "2 In–O and 1 Ga–O"}, "over_the_lowest_eV": {"r²SCAN": 0.01, "HSE06": 0.0, "DD-PBE0": 0.01, "HISS": 0.17, "HSE06, relaxed": 0.02}, "share_of_the_defect's_time_in_r²SCAN": {"100 °C": "4%", "400 °C": "4%"}}, {"site": "O 94 (Ga2Zn)", "film's_change": {"furthest_move": "Zn by 1.75 Å", "move_over_0.5_Å": "2 Zn, 3 Ga, 4 O and 1 In", "bonds_broken": "2 In–O, 2 Ga–O and 3 Zn–O", "bonds_made": "3 In–O, 3 Ga–O and 2 Zn–O"}, "over_the_lowest_eV": {"r²SCAN": 0.02, "HSE06": 0.13, "DD-PBE0": 0.15, "HISS": 0.39, "HSE06, relaxed": 0.15}, "share_of_the_defect's_time_in_r²SCAN": {"100 °C": "59%", "400 °C": "44%"}}, {"site": "O 151 (InGa2)", "film's_change": {"furthest_move": "O by 1.49 Å", "move_over_0.5_Å": "7 O, 1 In and 2 Zn", "bonds_broken": "4 In–O and 2 Zn–O", "bonds_made": "1 Zn–O"}, "over_the_lowest_eV": {"r²SCAN": 0.12, "HSE06": 0.0, "DD-PBE0": 0.0, "HISS": 0.0, "HSE06, relaxed": 0.0}, "share_of_the_defect's_time_in_r²SCAN": {"100 °C": "0%", "400 °C": "0%"}, "notes": ["The fit picked this site."]}], "lowest_way_across_in_r²SCAN": {"steps": 8, "sites": "O 104 (In3), O 82 (In3), O 120 (In3Ga), O 93 (InGa2), O 156 (In2GaZn), O 151 (InGa2), O 104 (In3)"}, "limiting_steps": [{"step": "one O shifts, by under 1.5 Å", "top": "a saddle", "sites": ["In3"], "O_moves_Å": 1.17, "film's_change": {"furthest_move": "O by 1.17 Å", "move_over_0.5_Å": "1 O", "bonds_broken": "1 In–O and 1 Ga–O", "bonds_made": "1 In–O"}, "moving_O's_metals": "In at 2.12 Å (5 O), Ga at 2.33 Å (5 O), In at 2.39 Å (6 O), In at 2.40 Å (4 O)", "atoms_within_3.5_Å_of_the_moving_O_xyz": "O 0.00 0.00 0.00; In 0.72 1.92 -0.51; Ga 2.20 -0.67 -0.31; In -0.46 -2.34 -0.12; In -2.20 0.86 0.41; O 2.41 0.93 -1.35; O -2.40 -1.72 -0.49; O 1.65 -2.53 -0.01; O -0.72 -2.28 1.93; O -0.61 2.14 -2.22; O 2.09 2.25 1.08; O -1.58 2.76 1.29; O -2.62 0.07 2.30", "imaginary_wavenumber_cm⁻¹": 150, "over_the_lowest_site_eV": {"r²SCAN": 1.4, "HSE06": 1.65, "DD-PBE0": 1.69, "HISS": 2.01, "HSE06, relaxed": 1.66}, "prefactor_from_r²SCAN's_lowest_site_THz": {"100 °C": 2700.0, "200 °C": 2600.0, "300 °C": 2600.0, "400 °C": 2600.0}, "share_of_the_network's_resistance_in_r²SCAN": {"100 °C": "69%", "400 °C": "17%"}}, {"step": "the film rearranges about the defect", "top": "a saddle", "sites": ["In3", "In2Ga"], "O_moves_Å": 1.03, "film's_change": {"furthest_move": "O by 1.03 Å", "move_over_0.5_Å": "6 O and 2 In", "bonds_broken": "1 In–O and 1 Zn–O", "bonds_made": "2 In–O, 1 Ga–O and 1 Zn–O"}, "moving_O's_metals": "In at 2.03 Å (5 O), In at 2.08 Å (5 O)", "atoms_within_3.5_Å_of_the_moving_O_xyz": "O 0.00 0.00 0.00; In 1.21 1.38 -0.86; In -1.95 0.70 0.16; In 0.03 -2.94 -0.57; O -2.22 -0.32 2.04; O -0.12 1.61 -2.65; In -0.58 -1.19 2.82; O -0.16 -2.75 1.46; O -1.88 -2.34 -0.96; O -1.56 2.54 1.20; O 2.63 1.74 0.72; O 2.81 0.30 -1.73; Ga 3.05 -1.28 -0.79; O -3.00 0.35 -1.59", "imaginary_wavenumber_cm⁻¹": 44, "over_the_lowest_site_eV": {"r²SCAN": 1.2, "HSE06": 1.34, "DD-PBE0": 1.36, "HISS": 1.58}, "prefactor_from_r²SCAN's_lowest_site_THz": {"100 °C": 150.0, "200 °C": 170.0, "300 °C": 180.0, "400 °C": 180.0}, "share_of_the_network's_resistance_in_r²SCAN": {"100 °C": "9%", "400 °C": "17%"}, "notes": ["Here, a run in relaxed HSE06 failed."]}, {"step": "O moves into the vacancy", "top": "a saddle", "sites": ["InGa2", "In3"], "O_moves_Å": 2.17, "film's_change": {"furthest_move": "O by 2.17 Å", "move_over_0.5_Å": "3 O", "bonds_broken": "1 In–O and 2 Ga–O", "bonds_made": "2 In–O and 1 Ga–O"}, "moving_O's_metals": "Ga at 1.92 Å (5 O), In at 2.01 Å (5 O)", "atoms_within_3.5_Å_of_the_moving_O_xyz": "O 0.00 0.00 0.00; Ga -0.88 0.46 -1.64; In 1.21 -1.56 -0.43; Ga 1.32 2.10 -0.21; O -0.45 2.32 -0.83; O -0.31 -1.30 -2.27; O -2.57 0.31 -0.75; In -2.20 -1.46 0.71; O -2.03 0.15 2.02; In -2.13 1.91 0.67; O 2.62 -0.97 1.13; O 1.77 2.25 1.55; O 2.95 1.49 -0.92", "imaginary_wavenumber_cm⁻¹": 187, "over_the_lowest_site_eV": {"r²SCAN": 1.36, "HSE06": 1.52, "DD-PBE0": 1.56, "HISS": 1.92, "HSE06, relaxed": 1.53}, "prefactor_from_r²SCAN's_lowest_site_THz": {"100 °C": 140.0, "200 °C": 130.0, "300 °C": 130.0, "400 °C": 130.0}, "share_of_the_network's_resistance_in_r²SCAN": {"100 °C": "15%", "400 °C": "16%"}}, {"step": "O moves into the vacancy", "top": "a saddle", "sites": ["In3", "In3"], "O_moves_Å": 2.12, "film's_change": {"furthest_move": "O by 2.12 Å", "move_over_0.5_Å": "3 O and 1 In", "bonds_broken": "2 In–O", "bonds_made": "3 In–O"}, "moving_O's_metals": "In at 1.99 Å (5 O), In at 2.00 Å (5 O)", "atoms_within_3.5_Å_of_the_moving_O_xyz": "O 0.00 0.00 0.00; In -1.97 0.14 -0.22; In 1.78 0.05 -0.90; O 2.50 0.54 1.19; O -1.94 2.08 0.56; O -2.12 -1.74 1.03; O 0.97 -1.41 2.40; Ga -0.82 -1.85 2.47; O -2.33 0.29 -2.26; Zn -0.81 2.34 2.12; O 1.66 -0.58 -2.89; O 0.59 2.47 -2.30; Ga 1.66 0.31 2.99; In -0.28 3.39 -0.68", "imaginary_wavenumber_cm⁻¹": 87, "over_the_lowest_site_eV": {"r²SCAN": 1.3, "HSE06": 1.35, "DD-PBE0": 1.37, "HISS": 1.57, "HSE06, relaxed": 1.36}, "prefactor_from_r²SCAN's_lowest_site_THz": {"100 °C": 3.8, "200 °C": 4.5, "300 °C": 5.0, "400 °C": 5.3}, "share_of_the_network's_resistance_in_r²SCAN": {"100 °C": "1%", "400 °C": "1%"}, "sets_the_barrier_in": ["HSE06, relaxed"]}, {"step": "the film rearranges about the defect", "top": "a saddle", "sites": ["In3"], "O_moves_Å": 2.13, "film's_change": {"furthest_move": "O by 2.13 Å", "move_over_0.5_Å": "4 O", "bonds_broken": "2 In–O and 2 Ga–O", "bonds_made": "2 In–O and 1 Ga–O"}, "moving_O's_metals": "Ga at 1.93 Å (5 O), In at 2.02 Å (5 O), In at 2.57 Å (6 O)", "atoms_within_3.5_Å_of_the_moving_O_xyz": "O 0.00 0.00 0.00; Ga -0.83 0.51 -1.67; In 1.30 -1.46 -0.49; Ga 1.32 2.15 -0.10; O -0.38 2.36 -0.84; In -2.09 -1.34 0.68; O -0.24 -1.25 -2.28; O -2.53 0.41 -0.79; O -1.98 0.29 1.97; In -2.09 2.02 0.60; O 2.76 -0.92 1.00; O 1.62 2.16 1.74; O 0.70 -1.12 3.01", "imaginary_wavenumber_cm⁻¹": 190, "over_the_lowest_site_eV": {"r²SCAN": 1.31, "HSE06": 1.37, "DD-PBE0": 1.41, "HISS": 1.72, "HSE06, relaxed": 1.35}, "prefactor_from_r²SCAN's_lowest_site_THz": {"100 °C": 43.0, "200 °C": 48.0, "300 °C": 51.0, "400 °C": 53.0}, "share_of_the_network's_resistance_in_r²SCAN": {"100 °C": "0%", "400 °C": "0%"}, "sets_the_barrier_in": ["r²SCAN", "HSE06", "DD-PBE0", "HISS"]}], "long-range_barrier_eV": {"r²SCAN": 1.31, "HSE06": 1.37, "DD-PBE0": 1.41, "HISS": 1.72, "HSE06, relaxed": 1.36}, "its_range_across_methods": {"eV": 0.41, "percent_of_their_mean": 29}, "that_barrier_plus_the_lowest_site's_formation_energy_eV": {"r²SCAN": 3.31, "HSE06": 3.46, "DD-PBE0": 4.25, "HISS": 4.6, "HSE06, relaxed": 3.52}, "plainly_relaxed_vacancies_over_the_lowest_site_in_r²SCAN_eV": {"least": 0.01, "median": 1.22}, "level_(+2/0)_between_the_lowest_forms,_from_the_conduction_edge_eV": {"r²SCAN": 0.14, "HSE06": -0.01, "DD-PBE0": -0.36, "HISS": -0.18, "HSE06, relaxed": -0.04}, "diffusivity": {"100 °C": {"log10_of_D_in_cm²/s": {"r²SCAN": -19.0, "HSE06": -20.6, "DD-PBE0": -20.8, "HISS": -23.4, "HSE06, relaxed": -20.6}, "range_in_decades": 4.4, "log10_of_D_at_the_edge": {"r²SCAN": -19.0, "HSE06": -20.7, "DD-PBE0": -29.8, "HISS": -28.6, "HSE06, relaxed": -21.8}}, "200 °C": {"log10_of_D_in_cm²/s": {"r²SCAN": -15.3, "HSE06": -16.7, "DD-PBE0": -16.8, "HISS": -18.6, "HSE06, relaxed": -16.7}, "range_in_decades": 3.4, "log10_of_D_at_the_edge": {"r²SCAN": -15.3, "HSE06": -16.7, "DD-PBE0": -23.6, "HISS": -22.7, "HSE06, relaxed": -17.6}}, "300 °C": {"log10_of_D_in_cm²/s": {"r²SCAN": -12.9, "HSE06": -14.0, "DD-PBE0": -14.2, "HISS": -15.6}, "range_in_decades": 2.6, "log10_of_D_at_the_edge": {"r²SCAN": -12.9}}, "400 °C": {"log10_of_D_in_cm²/s": {"r²SCAN": -11.4, "HSE06": -12.2, "DD-PBE0": -12.3, "HISS": -13.4, "HSE06, relaxed": -12.2}, "range_in_decades": 2.0, "log10_of_D_at_the_edge": {"r²SCAN": -11.4, "HSE06": -12.2, "DD-PBE0": -16.7, "HISS": -16.1, "HSE06, relaxed": -12.7}}}, "Arrhenius_fit_of_D": {"activation_energy_eV": {"r²SCAN": 1.27, "HSE06": 1.4, "DD-PBE0": 1.41, "HISS": 1.66, "HSE06, relaxed": 1.4}, "log10_of_D0_in_cm²/s": {"r²SCAN": -1.8, "HSE06": -1.7, "DD-PBE0": -1.8, "HISS": -1.0, "HSE06, relaxed": -1.8}}, "notes": ["In the search, the defect was undone at 51 minima of charge +2, and the film gained under 0.05 eV at each.", "Of the minima that the fit picked, 1 was converged and kept; 1 was passed over for a likely gain of the film's, which wasn't added back.", "At 1 of the converged sites and tops the run in relaxed HSE06 failed or moved away, so the HSE06 single point stands in, plus the others' mean change on relaxing."], "run_times": ["rough r²SCAN relaxations of a search, in our DFT code, 148 runs (174 atoms): 67 to 1,779 s each on 4 vCPUs (AMD EPYC, Intel Xeon).", "rough r²SCAN searches for saddles, from guesses or nudged elastic bands, with their descents, in our DFT code, 540 runs (173 atoms): 89 to 7,085 s each on 4 vCPUs (AMD EPYC, Intel Xeon).", "rough r²SCAN relaxations of a search, in our DFT code, 21 runs (174 atoms): 75 to 870 s each on 8 vCPUs (AMD EPYC, Intel Xeon).", "r²SCAN relaxation and single point, in our DFT code, 8 runs (173 atoms): 188 to 694 s each on 8 vCPUs (AMD EPYC, Intel Xeon).", "single points in HSE06, DD-PBE0, HISS, with the search for lower states, in our DFT code, 17 runs (173 atoms): 41 to 71 s each on one H100.", "HSE06 relaxation and single point, in our DFT code, 8 runs (173 atoms): 23 to 34 s each on one H100.", "the whole cell's rough r²SCAN force constants, by finite differences, in our DFT code, 19 runs (173 atoms): 143 to 207 s each on one H100.", "r²SCAN saddle search and single point, in our DFT code, 11 runs (173 atoms): 199 to 850 s each on 8 vCPUs (AMD EPYC, Intel Xeon).", "HSE06 saddle search and single point, in our DFT code, 8 runs (173 atoms): 30 to 40 s each on one H100.", "single points in HSE06, DD-PBE0, HISS, with the search for lower states, in our DFT code, 2 runs (173 atoms): 2,216 to 2,677 s each on 16 vCPUs (Intel Xeon).", "HSE06 saddle search and single point, in our DFT code, 2 runs (173 atoms): 2,212 to 2,332 s each on 16 vCPUs (Intel Xeon).", "the molecule O₂ in each method, in our DFT code (2 atoms): 291 s on 8 vCPUs (AMD EPYC)."]}